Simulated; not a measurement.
{"material": "amorphous La₄₈Si₄₀Y₁₂ oxynitride with 28% N", "family": "silicate, aluminate and oxynitride glasses", "design": {"Al": 0, "Mg": 0, "Sr": 0, "La": 48, "Y": 12, "Sc": 0, "Ta": 0, "Ti": 0, "nitrogen": 28}, "nominal_atomic_percent": {"La": 19.27, "Si": 16.06, "Y": 4.82, "O": 43.1, "N": 16.76}, "method": "One small cell of this glass, which a learned potential quenched from the melt. r²SCAN in the DFT code relaxed the atoms without spin, in a cell whose volume the potential had set, and HSE06 was run on the result. A gap lies between a cell's highest filled and lowest empty levels at Γ, so tail and defect states count. The formation energy is from the elements' crystals and O₂ and N₂ molecules, with no correction. The quench is many orders of magnitude faster than any real melt's, and the glass has no hydrogen or pores, so a deposited film may be denser or lighter. This composition may crystallise, unmix or lose nitrogen when it is really melted.", "check_against_measurements": "None of these values has been checked against measurements.", "atoms_in_the_cell": {"La": 16, "N": 14, "O": 35, "Si": 13, "Y": 4}, "shows_crystalline_order": false, "formation_energy_ev_per_atom": -2.86, "r2scan_gap_ev": 3.167, "hse06_gap_ev": 4.089, "relaxation": {"converged": true, "steps": 6, "energy_change_ev": -0.153, "largest_force_left_ev_per_angstrom": 0.059}, "structure_from_the_learned_potential": {"cubic_cell_side_angstrom": 10.672, "positions_angstrom": {"La": [[1.387, 3.741, 9.093], [5.186, 10.303, 6.235], [3.71, 8.818, 1.651], [4.583, 3.521, 1.835], [4.804, 1.39, 9.66], [0.692, 1.393, 1.359], [0.251, 1.819, 5.331], [5.863, 6.629, 6.776], [7.282, 6.692, 1.081], [7.448, 3.254, 7.528], [0.652, 5.083, 3.083], [8.754, 8.82, 4.767], [2.491, 8.603, 8.628], [8.112, 4.048, 3.744], [9.507, 6.856, 8.541], [7.056, 10.587, 1.725]], "N": [[6.046, 8.551, 2.276], [0.436, 5.446, 0.059], [2.129, 2.324, 7.154], [4.405, 1.781, 4.524], [9.272, 3.374, 5.797], [9.457, 0.254, 0.131], [2.087, 5.921, 5.142], [0.092, 8.292, 10.203], [2.738, 7.222, 10.568], [4.078, 7.225, 3.715], [9.825, 2.977, 10.649], [7.988, 8.643, 10.166], [9.362, 8.929, 1.991], [0.192, 5.169, 7.231]], "O": [[4.671, 5.033, 5.219], [5.442, 4.643, 7.932], [6.736, 0.311, 4.313], [1.355, 9.832, 1.796], [6.755, 6.205, 3.441], [0.454, 8.709, 4.078], [1.827, 1.404, 9.738], [1.228, 7.606, 6.991], [6.539, 2.382, 2.762], [3.064, 4.742, 3.018], [9.05, 5.09, 1.762], [5.446, 1.816, 7.549], [9.703, 5.801, 4.697], [3.945, 8.36, 6.712], [3.435, 0.074, 8.201], [0.9, 10.5, 7.747], [8.432, 5.268, 9.934], [8.174, 5.555, 6.868], [6.575, 2.927, 5.314], [0.974, 7.299, 1.96], [3.645, 3.532, 10.324], [2.733, 5.553, 7.903], [7.159, 1.772, 10.542], [3.414, 9.978, 4.057], [4.004, 0.833, 1.93], [5.528, 5.285, 0.822], [6.618, 9.772, 8.048], [5.748, 7.458, 9.169], [8.849, 8.339, 6.99], [8.826, 1.619, 8.515], [1.912, 1.476, 3.478], [9.466, 0.104, 5.758], [6.348, 8.222, 5.044], [5.471, 9.832, 10.464], [10.374, 2.966, 3.133]], "Si": [[1.596, 5.994, 6.772], [6.077, 1.802, 4.247], [9.584, 4.982, 6.128], [9.583, 4.63, 0.261], [3.409, 0.855, 3.5], [0.319, 8.767, 2.458], [2.02, 0.955, 8.141], [3.54, 5.707, 4.273], [1.076, 7.037, 0.272], [5.784, 7.542, 3.624], [8.778, 1.695, 10.17], [6.459, 8.945, 9.446], [9.443, 9.207, 0.256]], "Y": [[4.338, 5.612, 9.701], [9.344, 10.273, 7.848], [2.409, 8.282, 5.081], [4.188, 3.239, 6.429]]}}, "structure_relaxed_by_dft": {"cubic_cell_side_angstrom": 10.672, "positions_angstrom": {"La": [[1.325, 3.73, 9.055], [5.198, 10.299, 6.219], [3.715, 8.769, 1.655], [4.57, 3.531, 1.832], [4.826, 1.362, 9.634], [0.732, 1.425, 1.318], [0.266, 1.775, 5.276], [5.887, 6.632, 6.798], [7.298, 6.703, 1.098], [7.471, 3.231, 7.503], [0.657, 5.123, 3.097], [8.784, 8.685, 4.773], [2.489, 8.643, 8.634], [8.142, 4.041, 3.734], [9.49, 6.851, 8.584], [7.026, 10.594, 1.746]], "N": [[6.035, 8.542, 2.29], [0.427, 5.455, 0.029], [2.102, 2.345, 7.094], [4.408, 1.836, 4.497], [9.298, 3.366, 5.797], [9.464, 0.274, 0.188], [2.079, 5.917, 5.157], [0.076, 8.292, 10.197], [2.738, 7.22, 10.527], [4.077, 7.236, 3.744], [9.813, 2.991, 10.645], [7.961, 8.682, 10.208], [9.368, 8.898, 2.0], [0.169, 5.192, 7.264]], "O": [[4.681, 5.062, 5.244], [5.464, 4.646, 7.936], [6.708, 0.324, 4.254], [1.365, 9.865, 1.826], [6.772, 6.226, 3.483], [0.467, 8.713, 4.077], [1.817, 1.391, 9.671], [1.248, 7.591, 7.02], [6.55, 2.407, 2.74], [3.073, 4.741, 3.048], [9.073, 5.113, 1.781], [5.441, 1.836, 7.54], [9.71, 5.829, 4.719], [3.972, 8.345, 6.741], [3.44, 0.101, 8.128], [0.901, 10.524, 7.657], [8.413, 5.277, 9.967], [8.157, 5.527, 6.851], [6.618, 2.905, 5.302], [1.01, 7.321, 1.948], [3.627, 3.521, 10.331], [2.746, 5.477, 7.869], [7.145, 1.743, 10.516], [3.415, 10.023, 4.173], [4.065, 0.748, 1.959], [5.497, 5.298, 0.827], [6.555, 9.787, 8.089], [5.765, 7.433, 9.209], [8.787, 8.325, 7.001], [8.85, 1.606, 8.525], [1.947, 1.506, 3.426], [9.409, 0.04, 5.719], [6.331, 8.25, 5.064], [5.381, 9.785, 10.469], [10.398, 2.986, 3.137]], "Si": [[1.593, 5.977, 6.791], [6.076, 1.826, 4.219], [9.589, 4.977, 6.137], [9.578, 4.643, 0.275], [3.426, 0.853, 3.506], [0.332, 8.781, 2.459], [2.021, 0.974, 8.07], [3.542, 5.714, 4.296], [1.083, 7.037, 0.258], [5.786, 7.556, 3.648], [8.78, 1.689, 10.176], [6.435, 8.936, 9.471], [9.445, 9.219, 0.271]], "Y": [[4.336, 5.569, 9.688], [9.344, 10.268, 7.797], [2.415, 8.29, 5.124], [4.16, 3.267, 6.434]]}}, "run_times": ["a learned potential's quench at 7 K/ps in LAMMPS, 4 melts to a run, 4 runs (399 to 401 atoms): 3,695 to 4,232 s each on 4 vCPUs (AMD EPYC).", "a learned potential's quench of 6 small cells in LAMMPS (82 atoms): 268 s on 4 vCPUs (AMD EPYC).", "r²SCAN relaxation, 6 runs (80 to 82 atoms): 34 to 57 s each on 16 vCPUs (AMD EPYC).", "r²SCAN single point, 6 runs (80 to 82 atoms): 9 to 11 s each on 16 vCPUs (AMD EPYC, Intel Xeon).", "HSE06 single point, 6 runs (80 to 82 atoms): 17 to 28 s each on 16 vCPUs (AMD EPYC, Intel Xeon)."]}